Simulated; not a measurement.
{"material": "Im-3m Ta(110) on R-3c LaAlO₃(10-14)", "family": "metals on semiconductors and insulators", "design": {"substrate": "LaAlO3", "film": "Ta", "fit": 1}, "method": "One abrupt interface between two stoichiometric slabs in vacuum, at 0 K, with the film strained to the substrate. Indices are on the axes of each space group's standard setting. Each crystal was relaxed beforehand in r²SCAN+rVV10 in VASP. The learned potential PET-MAD ranked its faces and endings, and with D3 chose the arrangement, and but for magnetic metals and some other magnets set the film's thinning and inner displacements and each slab's far face, which DFT holds as they are. r²SCAN+rVV10 in our DFT code (PAW, 480 eV, dipole correction) relaxed up to 6 Å on each side of the interface, and the same atoms of each slab alone, for up to three pairs of endings. The values are those of the pair with the highest work of separation less the cost of its two cuts, which is the potential's less what the bare slabs gain in DFT. Band edges are those of the unstrained bulk crystals in HSE06, plus any spin–orbit shift from r²SCAN in VASP, lined up by the atoms' potentials in each slab's middle, and followed to the interface along any field there.", "check_against_measurements": {"summary": "The barriers were compared with published measurements on 249 pairs, whatever face was measured and with a pair's two barriers related by its measured gap, and were 0.45 eV off for electrons and 0.53 for holes (root mean square), with the largest misses on wide gaps. Their differences between two substrates under one metal beat predicting none, though for electrons only narrowly without the gaps of over 5 eV, but those between two metals on one substrate didn't: they were 0.44 eV off against 0.38, though 70% of those measured at 0.2 eV or more had the right sign. The works were compared with those of 62 pairs, mostly from liquid drops on ceramics or glass and then raised by 28% (the median by which the solid metals' calculated surface energies exceed their liquids' measured surface tensions), and were 0.76 J/m² too high on average, most of all on nitrides, SiC and diamond, and their differences were worse than predicting none (1.04 against 0.54 J/m²). The dipole is unchecked. Where two metals' barriers were calculated to differ by 0.65 eV or more, the measured difference was typically a third of that, so a ranking of metals is the calculation's, and may not hold in real contacts. The 25 electron barriers that were calculated at 0.6 eV or less, with 1.5 eV or more for holes, were 0.5 eV too low on average. About a fifth of the library was added after this comparison: most of its magnets, ordered alloys and semimetals, every crystal of over 24 atoms, and those with Pr, Nd or a noble gas. Eleven electron barriers with those metals, seven of them Cr's, were then 0.77 eV off, or 0.43 without Cr on BN, which was 2.2 eV too low. Three more were stopped unfinished.", "properties": {"electron barrier": {"bar": "missed, with an error in a change of substrate of 0.63 eV, against a bar of 0.40 and 1.31 for predicting no change", "least_change_taken_as_resolved": "0.65 eV"}, "hole barrier": {"bar": "missed, with an error in a change of substrate of 0.80 eV, against a bar of 0.40 and 1.71 for predicting no change", "least_change_taken_as_resolved": "0.8 eV"}}, "failed": {"a barrier's change between two metals on one substrate": "an error of 0.44 eV, against a bar of 0.40 and 0.38 for predicting no change", "work of separation": "an error in a change of 1.04 J/m², against a bar of 0.45 and 0.54 for predicting no change"}}, "known_limit": "Against measurements of liquid metals on crystals with a gap, this method's works of separation did worse than predicting no change. They are those of ideal, clean faces, and can be many times the measured ones, above all on diamond, SiC and nitrides.", "warnings": ["Nothing tests how far the two crystals would react in time, or whether this interface could be grown. Other faces, endings or oxygen contents can give very different values."], "caution": "Some of these results are doubtful; see the notes after them.", "substrate": {"formula": "LaAlO3", "space_group": "R-3c", "lattice_lengths_A": [5.35, 5.35, 13.066], "face": "(10-14)", "cells_in_the_ending": 1, "outer_planes_before_relaxing": "O₂, La₂Al₂O₂ at 1.4 Å, O₄ at 2.7 Å (the cut goes through a plane of O₄, and leaves it partly filled, with O₂)", "on_the_relaxed_bare_face": "each element's outermost atom lies at a depth of 0.0 Å for O, 0.9 Å for La and 1.1 Å for Al", "hse06_gap_eV": 5.24, "r2scan_rvv10_gap_without_spin_orbit_coupling_eV": 4.34, "spin_orbit_coupling_included": true, "bare_ionisation_energy_eV": 7.46, "bare_electron_affinity_eV": 2.22}, "film": {"formula": "Ta", "space_group": "Im-3m", "lattice_lengths_A": [3.294, 3.294, 3.294], "face": "(110)", "cells_in_the_ending": 1, "outer_planes_before_relaxing": "Ta, Ta at 2.3 Å", "note": "The lattice lengths are the unstrained crystal's, and the bare levels the strained film's.", "bare_work_function_eV": 5.03}, "fit": "11 cells of Ta(110) on 2 of LaAlO₃(10-14), with [1-13] along [1-210], in 80.9 Å² and 195 atoms; the film is strained by −2.1% and −2.2% in the plane and +2.4% along its normal", "values": {"electron_barrier_eV": 0.92, "hole_barrier_eV": 4.32, "work_of_separation_J_per_m2": 2.24, "shortest_distance_across_A": 1.98, "interface_dipole_eV": 1.89}, "standard_errors": {"work_of_separation_J_per_m2": 0.08, "electron_barrier_eV": 0.05, "hole_barrier_eV": 0.05, "interface_dipole_eV": 0.14, "shortest_distance_across_A": 0.08}, "definitions": {"electron_barrier_eV": "The substrate's conduction edge less the Fermi level.", "hole_barrier_eV": "The Fermi level less the substrate's valence edge.", "work_of_separation_J_per_m2": "The energy to part the interface into two relaxed slabs, with the film still strained.", "shortest_distance_across_A": "The shortest distance between an atom of the substrate and one of the film.", "interface_dipole_eV": "How far joining raises the film's levels against the substrate's, from where a common vacuum level puts them.", "standard_errors": "Rough allowances for tied endings, a field in a slab, charge in r²SCAN's bands or a semimetal's gap on the k-mesh. They aren't statistical, and leave out the method's own error."}, "search": ["the learned potential PET-MAD, with D3's dispersion, relaxed 32 placings of 3 pairs of endings, and has a work of separation of 2.31 J/m² for this one", "LaAlO₃ ends, before relaxing and in one cell of its face, in O₂, La₂Al₂O₂ at 1.4 Å, O₄ at 2.7 Å (the cut goes through a plane of O₄, and leaves it partly filled, with O₂)"], "other_endings": ["in the same DFT with LaAlO₃ ending in O₂, La₂Al₂O₂ at 1.3 Å, O₄ at 2.6 Å (the cut goes through a plane of O₄, and leaves it partly filled, with O₂), which ranks 0.01 J/m² behind: electron barrier 1.02 eV, hole barrier 4.23 eV, dipole +1.71 eV and work of separation 2.07 J/m², with a bare ionisation energy of 7.54 eV for LaAlO₃ and Ta–O nearest across (its joined cell's furthest atom, of O, moved 0.32 Å)", "in the same DFT with LaAlO₃ ending in another arrangement of the same planes, which ranks 0.03 J/m² behind: electron barrier 1.00 eV, hole barrier 4.24 eV, dipole +1.61 eV and work of separation 2.16 J/m², with a bare ionisation energy of 7.66 eV for LaAlO₃ and Ta–O nearest across (its joined cell's furthest atom, of O, moved 0.45 Å)", "another pair of endings ties with the first, in this ranking or in the potential's alone, so its values could have come first"], "bonding": "shortest distance across 1.98 Å (Ta–O, the film's atom first); contacts within 1.17 times their covalent radii and 0.7 Å of both atoms' shortest: Ta–O 13.6 per nm² at 1.98–2.44 Å, Ta–La 2.5 per nm² at 3.32–3.48 Å", "structure": {"cell_A": [[5.35, 0.0, 0.0], [0.0, 15.117, 0.0], [0.0, 0.0, 43.2]], "symbols": "O O La La Al Al O O O O O O La La Al Al O O O O O O La La Al Al O O O O O O La La Al Al O O O O O O La La Al Al O O O O O O La La Al Al O O O O O O La La Al Al O O O O O O La La Al Al O O O O O O La La Al Al O O O O O O La La Al Al O O O O O O La La Al Al O O O O O O La La Al Al O O O O O O La La Al Al O O O O O O La La Al Al O O O O Ta Ta Ta Ta Ta Ta Ta Ta Ta Ta Ta Ta Ta Ta Ta Ta Ta Ta Ta Ta Ta Ta Ta Ta Ta Ta Ta Ta Ta Ta Ta Ta Ta Ta Ta Ta Ta Ta Ta Ta Ta Ta Ta Ta Ta Ta Ta Ta Ta Ta Ta Ta Ta Ta Ta", "substrate_atoms": 140, "positions_from_the_learned_potential_A": [[4.33, 3.74, 6.9], [4.32, 15.1, 6.94], [5.27, 5.64, 7.86], [5.29, 1.87, 7.9], [2.84, 3.74, 7.99], [2.82, 7.55, 8.01], [2.6, 5.64, 7.86], [2.48, 1.87, 7.8], [1.25, 7.49, 9.09], [3.93, 3.67, 9.41], [1.31, 3.79, 9.16], [3.87, 0.05, 9.48], [2.65, 1.88, 10.65], [2.65, 5.63, 10.6], [0.01, 7.54, 10.6], [5.34, 3.75, 10.6], [0.13, 1.86, 10.62], [5.26, 5.65, 10.58], [4.01, 3.67, 11.96], [1.43, 7.44, 11.84], [4.12, 0.06, 12.06], [1.33, 3.85, 11.95], [5.35, 5.65, 13.28], [5.35, 1.87, 13.28], [2.67, 3.76, 13.28], [2.67, 7.54, 13.28], [2.83, 5.65, 13.28], [2.52, 1.87, 13.28], [1.26, 7.43, 14.54], [4.09, 3.65, 14.54], [1.41, 3.87, 14.69], [3.94, 0.09, 14.69], [2.67, 1.88, 15.95], [2.67, 5.65, 15.95], [5.35, 7.54, 15.95], [5.35, 3.76, 15.95], [0.15, 1.88, 15.95], [5.2, 5.65, 15.95], [3.94, 3.66, 17.21], [1.41, 7.44, 17.21], [4.09, 0.1, 17.36], [1.26, 3.87, 17.36], [5.35, 5.66, 18.62], [5.35, 1.88, 18.62], [2.67, 3.77, 18.62], [2.67, 7.55, 18.62], [2.83, 5.66, 18.62], [2.52, 1.88, 18.62], [1.32, 7.5, 19.96], [4.13, 3.72, 19.83], [1.45, 3.85, 20.09], [3.94, 0.04, 20.05], [2.65, 1.88, 21.26], [2.68, 5.7, 21.26], [5.35, 15.11, 21.29], [5.32, 3.78, 21.28], [0.07, 1.88, 21.28], [5.32, 5.7, 21.35], [3.8, 3.74, 22.37], [1.33, 7.67, 22.73], [4.1, 0.0, 22.73], [1.13, 3.78, 22.85], [5.3, 5.68, 23.96], [5.33, 1.89, 23.92], [2.67, 3.77, 23.87], [2.67, 15.1, 23.93], [2.65, 5.68, 23.82], [2.6, 1.87, 23.86], [4.18, 3.77, 24.84], [3.71, 14.89, 25.48], [4.33, 11.3, 6.9], [4.32, 7.54, 6.94], [5.27, 13.2, 7.86], [5.29, 9.43, 7.9], [2.84, 11.3, 7.99], [2.82, 15.11, 8.01], [2.6, 13.19, 7.86], [2.48, 9.43, 7.8], [1.25, 15.05, 9.09], [3.93, 11.23, 9.41], [1.31, 11.35, 9.16], [3.87, 7.61, 9.48], [2.65, 9.44, 10.65], [2.65, 13.18, 10.6], [0.01, 15.09, 10.6], [5.34, 11.31, 10.6], [0.13, 9.42, 10.62], [5.26, 13.2, 10.58], [4.01, 11.23, 11.96], [1.43, 15.0, 11.84], [4.12, 7.62, 12.06], [1.33, 11.41, 11.95], [5.35, 13.21, 13.28], [5.35, 9.43, 13.28], [2.67, 11.32, 13.28], [2.67, 15.1, 13.28], [2.83, 13.21, 13.28], [2.52, 9.43, 13.28], [1.26, 14.99, 14.54], [4.09, 11.21, 14.54], [1.41, 11.43, 14.69], [3.94, 7.65, 14.69], [2.67, 9.43, 15.95], [2.67, 13.21, 15.95], [5.35, 15.1, 15.95], [5.35, 11.32, 15.95], [0.15, 9.43, 15.95], [5.2, 13.21, 15.95], [3.94, 11.22, 17.21], [1.41, 15.0, 17.21], [4.09, 7.65, 17.36], [1.26, 11.43, 17.36], [5.35, 13.22, 18.62], [5.35, 9.44, 18.62], [2.67, 11.33, 18.62], [2.67, 15.11, 18.62], [2.83, 13.22, 18.62], [2.52, 9.44, 18.62], [1.29, 15.01, 19.92], [4.05, 11.26, 19.94], [1.41, 11.4, 20.05], [3.96, 7.62, 20.02], [2.66, 9.45, 21.23], [2.67, 13.23, 21.26], [5.33, 7.57, 21.29], [5.35, 11.31, 21.29], [0.07, 9.44, 21.25], [5.3, 13.19, 21.33], [3.99, 11.23, 22.66], [1.35, 15.09, 22.61], [4.0, 7.67, 22.66], [1.29, 11.23, 22.77], [0.03, 13.21, 23.88], [5.34, 9.42, 23.89], [2.68, 11.38, 24.02], [2.69, 7.52, 24.02], [2.58, 13.21, 23.77], [2.74, 9.48, 24.31], [4.0, 11.73, 25.42], [4.17, 7.55, 25.29], [0.93, 5.13, 36.3], [2.39, 4.44, 34.04], [0.94, 5.12, 31.63], [2.43, 4.45, 29.3], [1.04, 5.06, 27.12], [1.42, 2.38, 36.3], [2.88, 1.69, 34.04], [1.42, 2.37, 31.63], [2.9, 1.69, 29.29], [1.52, 2.35, 27.06], [3.85, 3.75, 36.3], [5.31, 3.06, 34.04], [3.85, 3.75, 31.63], [5.35, 3.08, 29.3], [3.96, 3.76, 26.79], [1.91, 14.75, 36.3], [3.37, 14.05, 34.04], [1.91, 14.74, 31.63], [3.37, 14.05, 29.22], [1.91, 14.77, 26.85], [4.34, 1.0, 36.3], [0.45, 0.31, 34.04], [4.34, 1.0, 31.63], [0.49, 0.31, 29.29], [4.42, 1.04, 27.08], [2.39, 12.0, 36.3], [3.85, 11.31, 34.04], [2.39, 11.99, 31.63], [3.83, 11.29, 29.18], [2.31, 11.99, 26.91], [4.82, 13.37, 36.3], [0.94, 12.68, 34.04], [4.83, 13.37, 31.63], [0.91, 12.66, 29.24], [4.79, 13.44, 26.92], [2.88, 9.25, 36.3], [4.34, 8.56, 34.04], [2.88, 9.25, 31.63], [4.31, 8.57, 29.15], [2.72, 9.23, 26.51], [5.31, 10.62, 36.3], [1.42, 9.93, 34.04], [5.31, 10.62, 31.63], [1.41, 9.93, 29.17], [5.25, 10.69, 26.86], [3.37, 6.5, 36.3], [4.83, 5.81, 34.04], [3.37, 6.5, 31.63], [4.84, 5.84, 29.27], [3.34, 6.5, 26.99], [0.45, 7.87, 36.3], [1.91, 7.18, 34.04], [0.45, 7.87, 31.63], [1.88, 7.2, 29.24], [0.42, 7.82, 26.8]], "relaxed_positions_A": [[4.33, 3.74, 6.9], [4.32, 15.1, 6.94], [5.27, 5.64, 7.86], [5.29, 1.87, 7.9], [2.84, 3.74, 7.99], [2.82, 7.55, 8.01], [2.6, 5.64, 7.86], [2.48, 1.87, 7.8], [1.25, 7.49, 9.09], [3.93, 3.67, 9.41], [1.31, 3.79, 9.16], [3.87, 0.05, 9.48], [2.65, 1.88, 10.65], [2.65, 5.63, 10.6], [0.01, 7.54, 10.6], [5.34, 3.75, 10.6], [0.13, 1.86, 10.62], [5.26, 5.65, 10.58], [4.01, 3.67, 11.96], [1.43, 7.44, 11.84], [4.12, 0.06, 12.06], [1.33, 3.85, 11.95], [5.35, 5.65, 13.28], [5.35, 1.87, 13.28], [2.67, 3.76, 13.28], [2.67, 7.54, 13.28], [2.83, 5.65, 13.28], [2.52, 1.87, 13.28], [1.26, 7.43, 14.54], [4.09, 3.65, 14.54], [1.41, 3.87, 14.69], [3.94, 0.09, 14.69], [2.67, 1.88, 15.95], [2.67, 5.65, 15.95], [5.35, 7.54, 15.95], [5.35, 3.76, 15.95], [0.15, 1.88, 15.95], [5.2, 5.65, 15.95], [3.94, 3.66, 17.21], [1.41, 7.44, 17.21], [4.09, 0.1, 17.36], [1.26, 3.87, 17.36], [5.35, 5.66, 18.62], [5.35, 1.88, 18.62], [2.67, 3.77, 18.62], [2.67, 7.55, 18.62], [2.83, 5.66, 18.62], [2.52, 1.88, 18.62], [1.3, 7.48, 19.93], [4.15, 3.72, 19.8], [1.45, 3.87, 20.08], [3.94, 0.05, 20.03], [2.65, 1.88, 21.29], [2.67, 5.7, 21.29], [5.34, 15.12, 21.29], [5.32, 3.78, 21.28], [0.08, 1.88, 21.24], [5.3, 5.7, 21.33], [3.78, 3.73, 22.35], [1.35, 7.68, 22.71], [4.09, 0.03, 22.71], [1.12, 3.8, 22.82], [5.34, 5.7, 24.02], [5.34, 1.9, 23.97], [2.68, 3.78, 23.87], [2.7, 15.1, 23.93], [2.67, 5.7, 23.79], [2.58, 1.86, 23.86], [4.19, 3.78, 24.83], [3.74, 14.87, 25.48], [4.33, 11.3, 6.9], [4.32, 7.54, 6.94], [5.27, 13.2, 7.86], [5.29, 9.43, 7.9], [2.84, 11.3, 7.99], [2.82, 15.11, 8.01], [2.6, 13.19, 7.86], [2.48, 9.43, 7.8], [1.25, 15.05, 9.09], [3.93, 11.23, 9.41], [1.31, 11.35, 9.16], [3.87, 7.61, 9.48], [2.65, 9.44, 10.65], [2.65, 13.18, 10.6], [0.01, 15.09, 10.6], [5.34, 11.31, 10.6], [0.13, 9.42, 10.62], [5.26, 13.2, 10.58], [4.01, 11.23, 11.96], [1.43, 15.0, 11.84], [4.12, 7.62, 12.06], [1.33, 11.41, 11.95], [5.35, 13.21, 13.28], [5.35, 9.43, 13.28], [2.67, 11.32, 13.28], [2.67, 15.1, 13.28], [2.83, 13.21, 13.28], [2.52, 9.43, 13.28], [1.26, 14.99, 14.54], [4.09, 11.21, 14.54], [1.41, 11.43, 14.69], [3.94, 7.65, 14.69], [2.67, 9.43, 15.95], [2.67, 13.21, 15.95], [5.35, 15.1, 15.95], [5.35, 11.32, 15.95], [0.15, 9.43, 15.95], [5.2, 13.21, 15.95], [3.94, 11.22, 17.21], [1.41, 15.0, 17.21], [4.09, 7.65, 17.36], [1.26, 11.43, 17.36], [5.35, 13.22, 18.62], [5.35, 9.44, 18.62], [2.67, 11.33, 18.62], [2.67, 15.11, 18.62], [2.83, 13.22, 18.62], [2.52, 9.44, 18.62], [1.27, 15.0, 19.9], [4.06, 11.26, 19.91], [1.41, 11.42, 20.03], [3.96, 7.63, 20.01], [2.67, 9.45, 21.27], [2.67, 13.23, 21.28], [5.34, 7.58, 21.3], [5.36, 11.3, 21.29], [0.09, 9.45, 21.2], [5.28, 13.19, 21.31], [3.99, 11.22, 22.63], [1.36, 15.07, 22.6], [4.02, 7.69, 22.66], [1.29, 11.25, 22.74], [0.02, 13.21, 23.9], [5.38, 9.43, 23.96], [2.72, 11.37, 23.99], [2.73, 7.55, 23.99], [2.63, 13.21, 23.76], [2.74, 9.49, 24.27], [4.03, 11.69, 25.44], [4.1, 7.57, 25.34], [0.96, 5.09, 36.35], [2.42, 4.4, 34.09], [0.96, 5.09, 31.68], [2.46, 4.42, 29.33], [1.03, 5.04, 27.1], [1.45, 2.34, 36.35], [2.91, 1.65, 34.09], [1.45, 2.34, 31.68], [2.94, 1.66, 29.35], [1.54, 2.34, 27.05], [3.88, 3.71, 36.35], [5.34, 3.02, 34.09], [3.88, 3.71, 31.68], [5.38, 3.02, 29.32], [4.0, 3.71, 26.81], [1.94, 14.71, 36.35], [3.4, 14.02, 34.09], [1.94, 14.71, 31.68], [3.41, 14.02, 29.29], [1.96, 14.73, 26.91], [4.37, 0.97, 36.35], [0.48, 0.28, 34.09], [4.37, 0.96, 31.68], [0.52, 0.27, 29.34], [4.48, 0.98, 27.07], [2.42, 11.96, 36.35], [3.88, 11.27, 34.09], [2.42, 11.96, 31.68], [3.85, 11.26, 29.27], [2.33, 11.98, 26.89], [4.85, 13.33, 36.35], [0.96, 12.64, 34.09], [4.85, 13.33, 31.68], [0.95, 12.63, 29.29], [4.81, 13.39, 26.95], [2.91, 9.21, 36.35], [4.37, 8.52, 34.09], [2.91, 9.21, 31.68], [4.31, 8.53, 29.23], [2.76, 9.16, 26.61], [5.34, 10.59, 36.35], [1.45, 9.89, 34.09], [5.34, 10.58, 31.68], [1.41, 9.89, 29.23], [5.3, 10.65, 26.91], [3.39, 6.46, 36.35], [4.85, 5.77, 34.09], [3.4, 6.46, 31.68], [4.86, 5.79, 29.33], [3.32, 6.44, 27.01], [0.48, 7.84, 36.35], [1.94, 7.15, 34.09], [0.48, 7.83, 31.68], [1.9, 7.17, 29.31], [0.39, 7.81, 26.85]], "largest_force_eV_per_A": 0.04}, "notes_on_the_results": {"warnings": ["LaAlO₃'s bare levels, and so the dipole, are those of its partly filled plane, and may be far from a real surface's. So may the line-up, where the crystals hardly bond."]}, "run_times": ["structure search with the learned potential PET-MAD and D3 (195 atoms): 644 s on 16 vCPUs (AMD EPYC).", "r²SCAN+rVV10 potentials and edges of a bulk crystal in our DFT code (10 atoms): 9 s on 16 vCPUs (Intel Xeon).", "HSE06 band edges of a bulk crystal in our DFT code (10 atoms): 6 s on 16 vCPUs (AMD EPYC).", "r²SCAN+rVV10 relaxation of a slab in our DFT code, 7 runs (55 to 195 atoms): 119 to 1,677 s each on 16 vCPUs (AMD EPYC, Intel Xeon).", "r²SCAN+rVV10 single point of a slab in our DFT code, 7 runs (55 to 195 atoms): 49 to 514 s each on 16 vCPUs (AMD EPYC, Intel Xeon)."]}